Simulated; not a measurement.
{"property": "nucleation of a metal on a surface: a small cluster, flat against heaped", "metal": "Pt", "atoms": 2, "substrate": "bare θ-TaN(0001), ending in Ta", "series": ["Pt clusters on bare θ-TaN(0001), ending in Ta, by the number of atoms", "Clusters of 2 atoms on bare θ-TaN(0001), ending in Ta, by the metal", "Clusters of 2 Pt atoms, by the substrate"], "slab": "The slab was cut from the bulk crystal, with 7 atomic layers, and Ta outermost on both sides. The lowest 3 are held at the bulk's places. Its cell has 84 atoms. θ-TaN has the structure of WC, and isn't the usual hexagonal phase, ε. Barrier films are mostly cubic or amorphous.", "method": "Plane-wave PAW DFT, with a dipole correction, a 3×3 k-mesh and 0.15 eV of Gaussian smearing, from which the energies are extrapolated to none. PBEsol (cutoff 510 eV) chose the structures. r²SCAN+rVV10 (570 eV) and RPBE (510 eV) relaxed those again wherever they give a value, with no wider search. All are on r²SCAN+rVV10's lattice. In the DFT code each final energy had a search for lower electronic states with collinear spins, which doesn't try every magnetic order. There is no spin–orbit, zero-point or thermal term, and no vibrations were calculated. The free atom is in each method's lowest state, which needn't be the real atom's.", "search": "The learned potentials PET-MAD-S v1.6.0 and PET-OMat-S v1.0.0 (with D3) and a third one relaxed 350 random, grown and altered starts, and any that split or came within 4.3 Å of its periodic image was dropped. PBEsol at 450 eV on a 2×2 k-mesh shifted off Γ began to relax 11 of their low structures, and went on with 4, of which 1 had the full settings. A potential also chose some of the relaxations' steps, but every structure here ends on DFT's own forces (at most 0.06 eV/Å, or 0.08 in the other relaxed methods).", "definitions": "A cluster is heaped if an atom sits on top of others, or stands over 1.2 Å above one and clearly further from the slab, so an upright one counts. Any other is called flat, and can be tilted, puckered or even three-dimensional. Either may be a saddle. One under which a bond of the slab has parted counts apart, as reacted. Reactions, alloying and defects weren't searched for. But for their difference, the energies are of the lower of flat and heaped, and a positive binding is a gain.", "known_errors": "This method missed our own marks against measurements. In r²SCAN+rVV10, dimers' binding on metals had a median error of 47% (0.09 eV; always guessing the measured median gives 34%), too strong in 6 of 14, with the right sign in 10 of 11 changes over 0.1 eV. Lone atoms' binding, nearly all on metals, had a median error of 26% (0.53 eV; always guessing the measured median gives 15%), too strong in 21 of 26, with the right sign in 48 of 62 changes over 0.1 eV. Whether the flat cluster of six is the lower gave the observed wetting in 50 of 59 pairs, and wrongly said 'wets' in 9 and 'does not wet' in 0, while guessing that metals alone are wetted gets 50. No nitride, silica or passivated face was among these. A search of twice the effort from another seed, on 25 random pairs of this sort, ended over 0.1 eV lower for 8 of 129 structures and as much higher for 1 (by at most 1.2 eV, or 11% of that one's binding against free atoms). It found 6 forms that the first hadn't, and missed 3. With a denser mesh (and a metal one layer thicker) or a wider sheet, the binding per atom of 12 clusters of four against free atoms moved by at most 0.09 eV (2%). Heaped less flat moved by at most 0.11 eV (10% of its mean size), but for one case whose new search missed the lowest heap, by 2.0 eV.", "doubts": ["Some of these results are doubtful; see the notes after them."], "energies_eV": {"binding per atom, against lone adatoms": {"PBEsol": -0.06, "r²SCAN+rVV10": -0.06, "RPBE": -0.12}, "binding of the last atom, against a lone adatom": {"PBEsol": -0.11, "r²SCAN+rVV10": -0.13, "RPBE": -0.23}, "energy per atom over the bulk metal": {"PBEsol": -1.26, "r²SCAN+rVV10": -1.33, "RPBE": -1.55}, "binding per atom, against free atoms": {"PBEsol": 7.67, "r²SCAN+rVV10": 7.44, "RPBE": 6.38}}, "agreement_on_the_sign": {"binding per atom, against lone adatoms": "all 3 methods agree"}, "forms_not_found": {"heaped": "Of the heaped structures that PBEsol followed, 3 became flat."}, "structures_in_PBEsol": {"surface_cell_ang": [[10.15, 0.0], [-5.07, 8.79]], "flat": {"shape": "a line", "raised_atoms": 0, "distances_between_neighbours_ang": [2.95], "each_atom's_nearest_in_the_slab_ang": ["Ta 2.55, Ta 2.58, Ta 2.58", "Ta 2.55, Ta 2.58, Ta 2.58"], "heights_over_the_clean_slab's_highest_atom_but_H_ang": [1.92, 1.92], "largest_move_of_a_slab_atom_but_H_ang": 0.06, "bader_charge_e": -1.73, "atoms'_Hirshfeld_moments_muB": [0.0, 0.0], "moment_of_the_cell_muB": 0.0, "work_function_eV": 4.54, "binding_within_the_cluster_lifted_off_and_frozen_eV": 2.34, "binding_of_that_frozen_cluster_to_the_slab_eV": 13.01, "distance_to_its_periodic_image_ang": 7.7, "atoms_from_its_middle_ang": ["Pt 0.00 1.48 0.00", "Pt 0.00 -1.48 0.00"], "nearest_slab_atoms_ang": ["Ta 1.71 1.48 -1.90", "Ta 1.71 -1.48 -1.90", "Ta -0.90 -2.96 -1.90", "Ta -0.91 2.96 -1.90", "Ta -0.93 0.00 -1.91", "N -0.04 1.47 -3.35", "N -0.04 -1.47 -3.35"]}}, "lone_adatom": {"binding_against_the_free_atom_eV": {"PBEsol": 7.73, "r²SCAN+rVV10": 7.51, "RPBE": 6.49}, "in_PBEsol": {"each_atom's_nearest_in_the_slab_ang": ["Ta 2.56, Ta 2.56, Ta 2.56"], "heights_over_the_clean_slab's_highest_atom_but_H_ang": [1.9], "largest_move_of_a_slab_atom_but_H_ang": 0.04, "bader_charge_e": -0.9, "atoms'_Hirshfeld_moments_muB": [0.0], "moment_of_the_cell_muB": 0.0, "work_function_eV": 4.74}}, "free_atom's_unpaired_electrons": {"PBEsol": 2.0, "r²SCAN+rVV10": 2.0, "RPBE": 2.0}, "bulk_metal_cohesive_energy_eV": {"PBEsol": 6.41, "r²SCAN+rVV10": 6.11, "RPBE": 4.83}, "clean_slab_in_PBEsol": {"work_function_eV": 5.13}, "notes_on_the_results": {"doubts": ["The program questioned the state or energy of the flat cluster in r²SCAN+rVV10 (unconfirmed_state), the free atom in PBEsol (fractionally_occupied_shell) and the clean slab in r²SCAN+rVV10 (lower_energy_magnetic_state, unconfirmed_state).", "The clean slab is magnetic in r²SCAN+rVV10, which may be an artefact, and the energies there include whatever of that magnetism the metal quenches."]}, "run_times": ["relaxations with a learned potential, and not DFT, 5 runs (85 to 86 atoms): 1 to 13 s each on one shared H100.", "search for a cluster's structures on the learned potential PET-MAD-S v1.6.0, 2 runs (85 to 86 atoms): 299 to 346 s each on 8 vCPUs (AMD EPYC, Intel Xeon).", "search for a cluster's structures on the learned potential PET-OMat-S v1.0.0, 2 runs (85 to 86 atoms): 63 to 298 s each on 8 vCPUs (Intel Xeon).", "PBEsol points of a first look at a cluster, in the DFT code, 5 runs (85 to 86 atoms): 113 to 193 s each on 8 vCPUs (AMD EPYC 9755, Intel Xeon).", "PBEsol points of a first look at a cluster (first steps chosen on PET-MAD-S v1.6.0, corrected to them), in the DFT code, 4 runs (85 to 86 atoms): 175 to 574 s each on 8 vCPUs (AMD EPYC, AMD EPYC 9755, Intel Xeon).", "PBEsol points of a first look at a cluster (first steps chosen on PET-OMat-S v1.0.0, corrected to them), in the DFT code, 7 runs (85 to 86 atoms): 117 to 336 s each on 8 vCPUs (AMD EPYC, Intel Xeon).", "PBEsol points that relax a cluster (first steps chosen on PET-MAD-S v1.6.0, corrected to them), in the DFT code, 2 runs (86 atoms): 487 to 859 s each on 8 vCPUs (Intel Xeon).", "PBEsol points that relax a cluster (first steps chosen on PET-OMat-S v1.0.0, corrected to them), in the DFT code, 2 runs (86 atoms): 875 to 897 s each on 8 vCPUs (AMD EPYC).", "PBEsol points that relax a cluster, with the search for lower states (first steps chosen on PET-OMat-S v1.0.0, corrected to them), in the DFT code (86 atoms): 787 s on 16 vCPUs (AMD EPYC).", "r²SCAN+rVV10 points that relax a cluster, with the search for lower states (first steps chosen on PET-OMat-S v1.0.0, corrected to them), in the DFT code (86 atoms): 4,001 s on 16 vCPUs (AMD EPYC).", "RPBE points that relax a cluster, with the search for lower states (first steps chosen on PET-OMat-S v1.0.0, corrected to them), in the DFT code (86 atoms): 699 s on 16 vCPUs (AMD EPYC).", "PBEsol single points of a cluster lifted off its slab, with the search for lower states, in the DFT code (2 atoms): 133 s on 8 vCPUs (Intel Xeon).", "r²SCAN+rVV10 relaxation of a clean slab (84 atoms): 3,767 s on 16 vCPUs (AMD EPYC).", "PBEsol relaxation of a clean slab, 2 runs (84 atoms): 87 to 429 s each on 16 vCPUs (AMD EPYC).", "test of whether clusters break a slab's bonds, on the learned potential PET-MAD-S v1.6.0 (88 atoms): 117 s on 4 vCPUs (AMD EPYC).", "test of whether clusters break a slab's bonds, on the learned potential PET-OMat-S v1.0.0 (88 atoms): 73 s on 4 vCPUs (AMD EPYC).", "drawing of a cluster's random starts, 14 runs (85 to 90 atoms): 2 to 3 s each on 4 vCPUs (AMD EPYC).", "PBEsol points that relax a cluster, with the search for lower states, in the DFT code (85 atoms): 1,356 s on 16 vCPUs (AMD EPYC 9755).", "r²SCAN+rVV10 points that relax a cluster, with the search for lower states, in the DFT code (85 atoms): 6,071 s on 16 vCPUs (Intel Xeon).", "RPBE relaxation of a clean slab, 2 runs (84 atoms): 118 to 482 s each on 16 vCPUs (AMD EPYC).", "RPBE points that relax a cluster, with the search for lower states, in the DFT code (85 atoms): 636 s on 16 vCPUs (AMD EPYC).", "PBEsol single point of a clean slab, with the search for lower states, in the DFT code (84 atoms): 392 s on 16 vCPUs (AMD EPYC).", "PBEsol states of a free atom in the DFT code (1 atoms): 22 s on 8 vCPUs (AMD EPYC).", "PBEsol relaxation of a bulk metal in the DFT code (1 atoms): 7 s on 8 vCPUs (AMD EPYC).", "r²SCAN+rVV10 single point of a clean slab, with the search for lower states, in the DFT code (84 atoms): 4,499 s on 16 vCPUs (AMD EPYC).", "r²SCAN+rVV10 states of a free atom in the DFT code (1 atoms): 323 s on 8 vCPUs (AMD EPYC).", "r²SCAN+rVV10 relaxation of a bulk metal in the DFT code (1 atoms): 10 s on 8 vCPUs (AMD EPYC).", "RPBE single point of a clean slab, with the search for lower states, in the DFT code (84 atoms): 492 s on 16 vCPUs (AMD EPYC).", "RPBE states of a free atom in the DFT code (1 atoms): 31 s on 8 vCPUs (AMD EPYC).", "RPBE relaxation of a bulk metal in the DFT code (1 atoms): 9 s on 8 vCPUs (AMD EPYC)."]}